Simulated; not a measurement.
{"formula": "PbCeF6", "space_group": "P2/c", "property": "electric field gradients and quadrupole couplings", "method": {"name": "r²SCAN", "program": "dft", "known_error": "In our tests on 74 crystals, 83 quadrupole couplings of various elements lay typically 10% from the measured ones, and within 25% four times in five, though small ones can be far off."}, "notes": ["The gradients are for atoms at rest. Vzz is the tensor's principal value of largest size. A site's number counts its element's sites in the structure's order.", "Spin–orbit coupling is left out, which can move the gradients at and beside Pb and Ce. In our tests it moved some heavy elements' by next to nothing, and Bi's in Bi₂Se₃ by over half.", "We haven't compared a gradient at Pb with measurement, so the known error doesn't cover it.", "The remaining notes are on the crystal's structure and ground state.", "With spin–orbit coupling a gap in r²SCAN is usually too narrow, so it needn't be nearer the real one than the gap without."], "caution": "The crystal's structure or ground state is in some doubt; see the notes after the results.", "structure": {"cell": {"a": 6.779, "b": 5.287, "c": 7.879, "beta": 120.69}, "sites": [["Pb", "2e", 0, 0.0216, 0.25], ["Ce", "2f", 0.5, 0.4764, 0.25], ["F", "4g", 0.1939, 0.3134, 0.6944], ["F", "4g", 0.245, 0.1774, 0.0828], ["F", "4g", 0.3791, 0.299, 0.4619]], "relaxed_in": "r²SCAN", "starting_structure": "a guess, made by putting other elements into another crystal's structure, and relaxing or resizing it with learned potentials"}, "values": {"sites": {"Pb": {"Vzz_1e21_V_per_m2": -7.13, "asymmetry": 0.79}, "Ce": {"Vzz_1e21_V_per_m2": -11.7, "asymmetry": 0.0, "Vzz_axis": "at 31° to its shortest bond (to F)"}, "F1": {"Vzz_1e21_V_per_m2": 6.46, "asymmetry": 0.15}, "F2": {"Vzz_1e21_V_per_m2": 4.84, "asymmetry": 0.68}, "F3": {"Vzz_1e21_V_per_m2": -3.67, "asymmetry": 0.69}}}, "ground_state": {"method": "r²SCAN", "program": "dft", "energy_above_hull_meV_per_atom": 0, "magnetic_order": "none"}, "notes_on_the_results": {"notes": ["The remaining notes are on the crystal's structure and ground state.", "The crystal's relaxation moved far from the starting structure.", "Learned potentials relaxed some other structures of this formula and put them higher, and DFT didn't calculate them, so one may still be lower.", "Spin–orbit coupling narrows the gap in r²SCAN little, if at all. In our tests on such compounds of Pb, Bi or Po, that gap was typically 20 to 30% narrower than HSE06's, which may itself be too wide."]}, "run_times": {"this_property": ["r²SCAN single point with electric field gradients (16 atoms, 160 k-points): 18 s on 16 vCPUs (Intel Xeon)."]}}